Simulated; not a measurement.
{"formula": "Y4Ge3S12", "space_group": "R3c", "property": "effective masses", "method": {"name": "r²SCAN without spin–orbit coupling or phonons, as the bare bands' conductivity masses, averaged over each edge's carriers at 300 K", "program": "The DFT code and BoltzTraP2 26.3.1"}, "notes": ["A carrier's mass is the harmonic mean over directions.", "The distance to the next band is the least at one k-point, among the states within 0.1 eV of the edge.", "Spin–orbit coupling splits a degenerate valence top, and can make the holes' density-of-states mass lighter.", "Coordinates of k are in the reciprocal axes of the conventional cell.", "The remaining notes are on the crystal's structure and ground state.", "The gap in r²SCAN is typically 20 to 30% too narrow, by our tests."], "caution": "Some of these results are doubtful; see the notes after them.", "structure": {"cell": {"a": 19.19, "c": 7.752}, "sites": [["Y", "6a", 0, 0, 0], ["Y", "18b", 0.0091, 0.2365, 0.2221], ["Ge", "18b", 0.1469, 0.4684, 0.3363], ["S", "18b", 0.0635, 0.3921, 0.5418], ["S", "18b", 0.0901, 0.204, 0.5092], ["S", "18b", 0.1221, 0.0566, 0.2493], ["S", "18b", 0.1494, 0.3791, 0.1628]], "relaxed_in": "r²SCAN", "starting_structure": "a guess, made by putting other elements into another crystal's structure, and relaxing or resizing it with learned potentials"}, "values": {"electron_mass_mₑ": 3.6, "electron_masses_by_direction_mₑ": {"in the ab plane": 5.1, "along c": 2.2}, "electron_density_of_states_mass_mₑ": 7.2, "effective_density_of_conduction_states_at_300_K_per_cm3": 4.9e+20, "conduction_bottom_at": "near k = (0, 0.67, 0.05)", "distance_to_the_next_conduction_band_eV": 0.0, "hole_mass_mₑ": 1.8, "hole_masses_by_direction_mₑ": {"in the ab plane": 1.6, "along c": 2.4}, "hole_density_of_states_mass_mₑ": 3.1, "effective_density_of_valence_states_at_300_K_per_cm3": 1.4e+20, "valence_top_at": "Γ", "distance_to_the_next_valence_band_eV": 0.0}, "ground_state": {"method": "r²SCAN", "program": "dft", "energy_above_hull_meV_per_atom": 20, "magnetic_order": "none"}, "notes_on_the_results": {"notes": ["Two bands meet at the valence top, to within 5 meV."], "on_the_method": {"known_error": "We have no test on bands as narrow as its electrons', whose masses depend strongly on the functional, and whose real carriers often hop as small polarons, while in our tests the holes' masses of nine semiconductors were 13% off HSE06's."}}, "run_times": {"this_property": ["r²SCAN single point with band energies, 7 runs (38 atoms, 3×3×3 k-mesh): from 12 s (bands at 1 k-point) to 3.5 min (bands at 320 k-points) on 16 vCPUs (AMD EPYC), summing to 11 min.", "BoltzTraP2, band interpolation and Boltzmann transport (38 atoms, 12 bands, 395 irreducible k-points): 11 s on 4 vCPUs (AMD EPYC).", "Together these used 3.0 vCPU-hours."]}}